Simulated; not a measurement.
{"series": "Adsorption of pyridine on AlN(10-10)", "what_changes": "how the surface is ended", "about": "These values are gathered from the members' own records, and the series may have further members that aren't given here. A pair of members is compared in the methods that have both. The methods disagree on it if two put it in opposite orders, each by more than any stated margin, and it's otherwise too close to tell if one is within that margin. Signs are counted likewise. A percentage is null where the mean size is within the margin. Agreement between methods doesn't show that they're right.", "quantities": [{"quantity": "adsorption energy, in eV", "methods_and_checks": ["Plane-wave PAW DFT, with one adsorbate in a periodic slab's cell. A learned potential proposed the poses, r²SCAN+rVV10 relaxed the best, and the other functionals took its lowest structure, which they relaxed again on metals and left as it was elsewhere, so another form may be lower in them. Each value is for the lowest structure found in which the adsorbate stays whole, counted from the clean slab and the free adsorbate, and is negative for binding. A member that reacted in every start, or in effect in its lowest structure, is missing. Reactions weren't searched for and no barrier was calculated, so a member with no remark on a lower product may be only metastable too. Members can also differ in their cell, as each one's coverage shows, and unlike surfaces in their slab's thickness and in how fully they're ended."], "members": [{"member": "bare AlN(10-10)", "note": "1.1 per nm²; N bonded to the surface's Al at 2.02 Å; its class is unchecked against measurements", "r²SCAN+rVV10": -1.96, "rev-vdW-DF2": -1.82, "RPBE-D3": -1.76, "HSE06-D3": -2.07, "ωB97M-V": -1.97}, {"member": "AlN(10-10), with one F on each top Al and one H on each top N", "note": "1.1 per nm²; hydrogen-bonded; its class is unchecked against measurements", "r²SCAN+rVV10": -0.68, "rev-vdW-DF2": -0.63, "RPBE-D3": -0.64, "HSE06-D3": -0.74, "ωB97M-V": -0.67}, {"member": "AlN(10-10), with one NH₂ on each top Al and one H on each top N", "note": "1.1 per nm²; hydrogen-bonded; its class is unchecked against measurements", "r²SCAN+rVV10": -0.46, "rev-vdW-DF2": -0.4, "RPBE-D3": -0.47, "HSE06-D3": -0.51, "ωB97M-V": -0.49}, {"member": "AlN(10-10), with one OH on each top Al and one H on each top N", "note": "1.1 per nm²; hydrogen-bonded; counted from a metastable form of the clean slab; its class is unchecked against measurements", "r²SCAN+rVV10": -0.6, "rev-vdW-DF2": -0.55, "RPBE-D3": -0.56, "HSE06-D3": -0.64, "ωB97M-V": -0.6}], "agreement": {"margin": 0.05, "all methods": {"on_each_member's_sign": {"agree": 4, "disagree": 0}, "on_each_pair's_order": {"agree": 6, "disagree": 0}}, "rev-vdW-DF2 against r²SCAN+rVV10": {"on_each_member's_sign": {"agree": 4, "disagree": 0}, "on_each_pair's_order": {"agree": 6, "disagree": 0}, "mean_difference": 0.075, "mean_absolute_difference_as_percent_of_the_mean_size": 8.1, "mean_absolute_difference_in_changes_between_members_as_percent_of_their_mean_size": 6.1}, "RPBE-D3 against r²SCAN+rVV10": {"on_each_member's_sign": {"agree": 4, "disagree": 0}, "on_each_pair's_order": {"agree": 6, "disagree": 0}, "mean_difference": 0.0675, "mean_absolute_difference_as_percent_of_the_mean_size": 7.8, "mean_absolute_difference_in_changes_between_members_as_percent_of_their_mean_size": 13.8}, "HSE06-D3 against r²SCAN+rVV10": {"on_each_member's_sign": {"agree": 4, "disagree": 0}, "on_each_pair's_order": {"agree": 6, "disagree": 0}, "mean_difference": -0.065, "mean_absolute_difference_as_percent_of_the_mean_size": 7.0, "mean_absolute_difference_in_changes_between_members_as_percent_of_their_mean_size": 4.8}, "ωB97M-V against r²SCAN+rVV10": {"on_each_member's_sign": {"agree": 4, "disagree": 0}, "on_each_pair's_order": {"agree": 6, "disagree": 0}, "mean_difference": -0.0075, "mean_absolute_difference_as_percent_of_the_mean_size": 1.4, "mean_absolute_difference_in_changes_between_members_as_percent_of_their_mean_size": 2.8}}}]}